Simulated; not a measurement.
{"material": "P3₁21 Se(10-10) on P6₃/mmc SrAgP(0001)", "family": "junctions of semiconductors and insulators", "design": {"substrate": "SrAgP", "film": "Se", "fit": 1}, "method": "One abrupt interface between two stoichiometric slabs in vacuum, at 0 K, with the film strained to the substrate. Indices are on the axes of each space group's standard setting. Each crystal was relaxed beforehand in r²SCAN+rVV10 in VASP. The learned potential PET-MAD ranked its faces and endings, and with D3 chose the arrangement, and but for magnetic metals and some other magnets set the film's thinning and inner displacements and each slab's far face, which DFT holds as they are. r²SCAN+rVV10 in our DFT code (PAW, 480 eV, dipole correction) relaxed up to 6 Å on each side of the interface, and the same atoms of each slab alone, for up to three pairs of endings. The values are those of the pair with the highest work of separation less the cost of its two cuts, which is the potential's less what the bare slabs gain in DFT. Band edges are those of the unstrained bulk crystals in HSE06, plus any spin–orbit shift from r²SCAN in VASP, lined up by the atoms' potentials in each slab's middle, and followed to the interface along any field there.", "check_against_measurements": {"summary": "The valence offsets were compared with published measurements on 103 pairs, whatever face was measured, and the conduction offsets on 40, many of them derived from measured gaps. They were 0.91 and 0.93 eV off (root mean square). Half of the valence offsets were within 0.38 eV, but 19 missed by over 1 eV, and the worst by 3.9 eV. Sorted afterwards, those with a face that is said to be made neutral by a partly filled plane, or with a warning of a field, did no better than predicting no change, and those with a gap of over 6 eV were about 1.2 eV off. The work and the dipole are unchecked. About a fifth of the library was added after this comparison: most of its magnets, ordered alloys and semimetals, every crystal of over 24 atoms, and those with Pr, Nd or a noble gas.", "properties": {"valence offset": {"bar": "missed, with a mean error in a change of 0.92 eV, against a bar of 0.35 and 1.76 for predicting no change", "least_change_taken_as_resolved": "0.95 eV"}, "conduction offset": {"bar": "missed, with a mean error in a change of 0.70 eV, against a bar of 0.35 and 1.42 for predicting no change", "least_change_taken_as_resolved": "0.95 eV"}}}, "warnings": ["Nothing tests how far the two crystals would react in time, or whether this interface could be grown. Other faces, endings or oxygen contents can give very different values."], "caution": "Some of these results are doubtful; see the notes after them.", "substrate": {"formula": "SrAgP", "space_group": "P6_3/mmc", "lattice_lengths_A": [4.394, 4.394, 8.251], "face": "(0001)", "cells_in_the_ending": 2, "outer_planes_before_relaxing": "Sr, Ag₂P₂ at 2.1 Å", "on_the_relaxed_bare_face": "each element's outermost atom lies at a depth of 0.0 Å for Sr, 1.5 Å for Ag and 1.5 Å for P", "hse06_gap_eV": 0.94, "r2scan_rvv10_gap_without_spin_orbit_coupling_eV": 0.6, "spin_orbit_coupling_included": true, "bare_ionisation_energy_eV": 1.51, "bare_electron_affinity_eV": 0.57}, "film": {"formula": "Se", "space_group": "P3_121", "lattice_lengths_A": [4.312, 4.312, 5.031], "face": "(10-10)", "cells_in_the_ending": 1, "outer_planes_before_relaxing": "Se, Se at 0.9 Å, Se at 1.7 Å", "note": "The lattice lengths are the unstrained crystal's, and the bare levels the strained film's.", "hse06_gap_eV": 1.57, "r2scan_rvv10_gap_without_spin_orbit_coupling_eV": 1.09, "spin_orbit_coupling_included": true, "bare_ionisation_energy_eV": 5.43, "bare_electron_affinity_eV": 3.85}, "fit": "3 cells of Se(10-10) on 4 of SrAgP(0001), with [1-210] along [2-1-10], in 66.9 Å² and 126 atoms; the film is strained by +1.9% and +0.8% in the plane and −0.7% along its normal", "values": {"valence_offset_eV": -0.38, "conduction_offset_eV": 0.25, "work_of_separation_J_per_m2": 1.2, "shortest_distance_across_A": 2.34, "interface_dipole_eV": 3.53, "alignment": "straddling (type I), with the lower conduction edge in SrAgP and the higher valence edge in SrAgP"}, "standard_errors": {}, "definitions": {"valence_offset_eV": "The film's valence edge less the substrate's.", "conduction_offset_eV": "The film's conduction edge less the substrate's.", "work_of_separation_J_per_m2": "The energy to part the interface into two relaxed slabs, with the film still strained.", "shortest_distance_across_A": "The shortest distance between an atom of the substrate and one of the film.", "interface_dipole_eV": "How far joining raises the film's levels against the substrate's, from where a common vacuum level puts them."}, "search": ["the learned potential PET-MAD, with D3's dispersion, relaxed 32 placings of 2 pairs of endings, and has a work of separation of 1.31 J/m² for this one", "SrAgP(0001) is made neutral by a partly filled outer plane, and ends, before relaxing and in 2 cells of its face, in Sr, Ag₂P₂ at 2.1 Å", "Se ends, before relaxing and in one cell of its face, in Se, Se at 0.9 Å, Se at 1.7 Å", "Se is chiral, and the search may have laid it in either hand"], "other_endings": ["in the same DFT with SrAgP ending in AgP, Sr₂ at 2.1 Å, which ranks 0.19 J/m² behind: valence offset −0.36 eV, conduction offset +0.28 eV, dipole +0.49 eV and work of separation 1.14 J/m², with a bare ionisation energy of 4.58 eV for SrAgP and Se–P nearest across (its joined cell's furthest atom, of Se, moved 2.81 Å; less sure, for next to no gap in the joined cell, a rearranged joined cell and the start of a reaction or of mixing)"], "bonding": "shortest distance across 2.34 Å (Se–P, the film's atom first); contacts within 1.17 times their covalent radii and 0.7 Å of both atoms' shortest: Se–P 1.5 per nm² at 2.34 Å, Se–Ag 3.0 per nm² at 2.73–2.95 Å, Se–Sr 12.0 per nm² at 3.03–3.46 Å", "structure": {"cell_A": [[-2.197, 3.805, 0.0], [-13.182, -7.611, 0.0], [0.0, 0.0, 60.48]], "symbols": "Sr Ag P Ag P Sr Sr Ag P Ag P Sr Sr Ag P Ag P Sr Sr Ag P Ag P Sr Sr Ag P Ag P Sr Sr Ag P Ag P Sr Sr Ag P Ag P Sr Sr Ag P Ag P Sr Sr Ag P Ag P Sr Sr Ag P Ag P Sr Sr Ag P Ag P Sr Sr Ag P Ag P Sr Se Se Se Se Se Se Se Se Se Se Se Se Se Se Se Se Se Se Se Se Se Se Se Se Se Se Se Se Se Se Se Se Se Se Se Se Se Se Se Se Se Se Se Se Se Se Se Se Se Se Se Se Se Se", "substrate_atoms": 72, "positions_from_the_learned_potential_A": [[-13.09, -7.56, 7.18], [-4.51, 2.47, 8.64], [-2.2, 1.27, 8.71], [-6.51, -1.22, 8.92], [-4.43, -2.56, 9.07], [-2.23, 3.79, 10.93], [-4.35, 0.02, 10.87], [-2.2, 1.27, 12.96], [-4.39, 2.54, 12.96], [-4.39, -2.54, 12.96], [-6.59, -1.27, 12.96], [0.0, 0.0, 15.02], [-4.39, 0.0, 15.02], [-4.39, 2.54, 17.09], [-2.2, 1.27, 17.09], [-6.59, -1.27, 17.09], [-4.39, -2.54, 17.09], [0.0, 0.0, 19.15], [-4.39, 0.0, 19.15], [-2.2, 1.27, 21.21], [-4.39, 2.54, 21.21], [-4.39, -2.54, 21.21], [-6.59, -1.27, 21.21], [0.0, 0.0, 23.28], [-4.39, 0.0, 23.28], [-4.39, 2.54, 25.34], [-2.2, 1.27, 25.34], [-6.59, -1.27, 25.34], [-4.39, -2.54, 25.34], [-13.18, -7.6, 27.48], [-4.39, -0.0, 27.43], [-2.08, 1.42, 29.73], [-4.43, 2.44, 29.23], [-4.49, -2.54, 29.47], [-6.56, -1.22, 29.25], [-4.82, 0.09, 31.82], [-6.5, -3.75, 7.18], [-11.1, -1.34, 8.64], [-8.79, -2.54, 8.71], [-13.1, -5.02, 8.92], [-11.02, -6.36, 9.07], [-8.82, -0.02, 10.93], [-10.94, -3.78, 10.87], [-8.79, -2.54, 12.96], [-10.98, -1.27, 12.96], [-10.98, -6.34, 12.96], [-13.18, -5.07, 12.96], [-6.59, -3.81, 15.02], [-10.98, -3.81, 15.02], [-10.98, -1.27, 17.09], [-8.79, -2.54, 17.09], [-13.18, -5.07, 17.09], [-10.98, -6.34, 17.09], [-6.59, -3.81, 19.15], [-10.98, -3.81, 19.15], [-8.79, -2.54, 21.21], [-10.98, -1.27, 21.21], [-10.98, -6.34, 21.21], [-13.18, -5.07, 21.21], [-6.59, -3.81, 23.28], [-10.98, -3.81, 23.28], [-10.98, -1.27, 25.34], [-8.79, -2.54, 25.34], [-13.18, -5.07, 25.34], [-10.98, -6.34, 25.34], [-6.65, -3.83, 27.5], [-10.95, -3.8, 27.47], [-8.71, -2.46, 29.66], [-11.03, -1.32, 29.41], [-13.26, -2.59, 29.54], [-13.13, -5.04, 29.15], [-10.96, -3.83, 31.47], [-2.82, 1.78, 53.3], [-13.81, -6.18, 52.52], [-13.09, -4.1, 51.62], [-1.7, -0.07, 49.49], [-14.9, -4.28, 48.64], [-11.94, -5.98, 47.8], [-2.8, 1.84, 45.79], [-13.8, -6.18, 44.93], [-13.04, -4.08, 44.09], [-1.7, -0.06, 42.08], [-14.9, -4.28, 41.22], [-11.94, -5.98, 40.38], [-2.8, 1.84, 38.37], [-13.78, -6.23, 37.57], [-13.0, -4.19, 36.68], [-1.35, -0.61, 34.45], [-14.61, -5.03, 33.87], [-13.76, -2.94, 32.79], [-11.61, -3.29, 53.3], [-9.42, -3.65, 52.52], [-8.69, -1.56, 51.62], [-10.49, -5.15, 49.49], [-10.51, -1.74, 48.64], [-7.55, -3.45, 47.8], [-11.58, -3.24, 45.79], [-9.41, -3.65, 44.93], [-8.65, -1.55, 44.09], [-10.48, -5.14, 42.08], [-10.51, -1.74, 41.22], [-7.55, -3.45, 40.38], [-11.58, -3.24, 38.37], [-9.42, -3.61, 37.43], [-8.66, -1.5, 36.7], [-10.38, -5.29, 34.32], [-10.31, -1.55, 33.61], [-7.47, -3.56, 32.08], [-7.21, -0.75, 53.3], [-5.03, -1.11, 52.52], [-4.3, 0.97, 51.62], [-6.1, -2.61, 49.49], [-6.11, 0.79, 48.64], [-3.15, -0.91, 47.8], [-7.19, -0.7, 45.79], [-5.01, -1.11, 44.93], [-4.25, 0.99, 44.09], [-6.09, -2.6, 42.08], [-6.11, 0.79, 41.22], [-3.15, -0.91, 40.38], [-7.19, -0.7, 38.37], [-5.02, -1.16, 37.51], [-4.2, 0.91, 36.67], [-6.66, -1.92, 33.6], [-4.32, -2.07, 33.88], [-1.83, -0.7, 31.44]], "relaxed_positions_A": [[-13.09, -7.56, 7.18], [-4.51, 2.47, 8.64], [-2.2, 1.27, 8.71], [-6.51, -1.22, 8.92], [-4.43, -2.56, 9.07], [-2.23, 3.79, 10.93], [-4.35, 0.02, 10.87], [-2.2, 1.27, 12.96], [-4.39, 2.54, 12.96], [-4.39, -2.54, 12.96], [-6.59, -1.27, 12.96], [0.0, 0.0, 15.02], [-4.39, 0.0, 15.02], [-4.39, 2.54, 17.09], [-2.2, 1.27, 17.09], [-6.59, -1.27, 17.09], [-4.39, -2.54, 17.09], [0.0, 0.0, 19.15], [-4.39, 0.0, 19.15], [-2.2, 1.27, 21.21], [-4.39, 2.54, 21.21], [-4.39, -2.54, 21.21], [-6.59, -1.27, 21.21], [0.0, 0.0, 23.28], [-4.39, 0.0, 23.28], [-4.39, 2.54, 25.34], [-2.2, 1.27, 25.34], [-6.59, -1.27, 25.34], [-4.39, -2.54, 25.34], [-13.17, -7.58, 27.46], [-4.4, 0.01, 27.41], [-2.08, 1.45, 29.74], [-4.43, 2.47, 29.26], [-4.47, -2.53, 29.48], [-6.57, -1.23, 29.33], [-4.87, 0.11, 31.9], [-6.5, -3.75, 7.18], [-11.1, -1.34, 8.64], [-8.79, -2.54, 8.71], [-13.1, -5.02, 8.92], [-11.02, -6.36, 9.07], [-8.82, -0.02, 10.93], [-10.94, -3.78, 10.87], [-8.79, -2.54, 12.96], [-10.98, -1.27, 12.96], [-10.98, -6.34, 12.96], [-13.18, -5.07, 12.96], [-6.59, -3.81, 15.02], [-10.98, -3.81, 15.02], [-10.98, -1.27, 17.09], [-8.79, -2.54, 17.09], [-13.18, -5.07, 17.09], [-10.98, -6.34, 17.09], [-6.59, -3.81, 19.15], [-10.98, -3.81, 19.15], [-8.79, -2.54, 21.21], [-10.98, -1.27, 21.21], [-10.98, -6.34, 21.21], [-13.18, -5.07, 21.21], [-6.59, -3.81, 23.28], [-10.98, -3.81, 23.28], [-10.98, -1.27, 25.34], [-8.79, -2.54, 25.34], [-13.18, -5.07, 25.34], [-10.98, -6.34, 25.34], [-6.64, -3.83, 27.49], [-10.95, -3.8, 27.46], [-8.72, -2.47, 29.69], [-11.01, -1.31, 29.46], [-13.27, -2.59, 29.61], [-13.1, -5.02, 29.22], [-10.93, -3.82, 31.56], [-2.8, 1.75, 53.33], [-13.8, -6.22, 52.55], [-13.07, -4.13, 51.65], [-1.69, -0.11, 49.52], [-14.88, -4.31, 48.68], [-11.93, -6.02, 47.83], [-2.78, 1.81, 45.82], [-13.79, -6.22, 44.97], [-13.03, -4.11, 44.12], [-1.68, -0.1, 42.11], [-14.88, -4.31, 41.26], [-11.93, -6.02, 40.41], [-2.78, 1.81, 38.4], [-13.77, -6.26, 37.6], [-13.0, -4.19, 36.71], [-1.32, -0.72, 34.51], [-14.57, -5.08, 33.88], [-13.76, -3.01, 32.78], [-11.59, -3.32, 53.33], [-9.41, -3.68, 52.55], [-8.68, -1.59, 51.65], [-10.48, -5.18, 49.52], [-10.49, -1.78, 48.68], [-7.53, -3.48, 47.83], [-11.57, -3.27, 45.82], [-9.39, -3.68, 44.97], [-8.63, -1.58, 44.12], [-10.47, -5.17, 42.11], [-10.49, -1.78, 41.26], [-7.53, -3.48, 40.41], [-11.57, -3.27, 38.4], [-9.39, -3.66, 37.47], [-8.63, -1.54, 36.72], [-10.44, -5.31, 34.38], [-10.36, -1.59, 33.73], [-7.54, -3.57, 32.17], [-7.2, -0.79, 53.33], [-5.01, -1.14, 52.55], [-4.29, 0.94, 51.65], [-6.08, -2.64, 49.52], [-6.1, 0.76, 48.68], [-3.14, -0.94, 47.83], [-7.17, -0.73, 45.82], [-5.0, -1.14, 44.97], [-4.24, 0.96, 44.12], [-6.08, -2.63, 42.11], [-6.1, 0.76, 41.26], [-3.14, -0.94, 40.41], [-7.17, -0.73, 38.4], [-4.99, -1.21, 37.6], [-4.19, 0.86, 36.71], [-6.74, -1.87, 33.62], [-4.41, -2.06, 33.95], [-1.88, -0.65, 31.47]], "largest_force_eV_per_A": 0.028}, "notes_on_the_results": {"warnings": ["Alone, the slab of SrAgP has states deep in its gap, as a face that isn't fully reconstructed does. Its bare levels, the dipole and the work may therefore be far from a real surface's, and so may the line-up where the crystals hardly bond.", "The joined cell has next to no gap in r²SCAN, so the offsets depend on how the states there are filled.", "The joined cell has rearranged, moving an atom of Se in Se by 2.0 Å, and another search could end elsewhere.", "The crystals have begun to react or mix, and the values include that. These atoms have lost at least half of their shortest bonds to their own crystal, and are bonded to the other: 1 Se of Se (from Se to Sr) and 1 Se of Se (from Se to P)."]}, "run_times": ["structure search with the learned potential PET-MAD and D3 (126 atoms): 187 s on 16 vCPUs (Intel Xeon).", "r²SCAN+rVV10 potentials and edges of a bulk crystal in our DFT code, 2 runs (3 to 6 atoms): 4 to 14 s each on 16 vCPUs (AMD EPYC, Intel Xeon).", "HSE06 band edges of a bulk crystal in our DFT code, 2 runs (3 to 6 atoms): 12 to 20 s each on 16 vCPUs (AMD EPYC, Intel Xeon).", "r²SCAN+rVV10 relaxation of a slab in our DFT code, 4 runs (54 to 126 atoms): 69 to 1,273 s each on 16 vCPUs (AMD EPYC, Intel Xeon).", "r²SCAN+rVV10 single point of a slab in our DFT code, 2 runs (72 to 126 atoms): 328 to 2,168 s each on 16 vCPUs (AMD EPYC).", "r²SCAN+rVV10 relaxation of a slab in our DFT code (72 atoms): 282 s on 16 vCPUs (AMD EPYC).", "r²SCAN+rVV10 single point of a slab in our DFT code, 3 runs (54 to 126 atoms): 58 to 333 s each on 16 vCPUs (AMD EPYC, Intel Xeon)."]}